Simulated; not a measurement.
{"property": "how strain changes a point defect's energies", "host": "monoclinic HfO2", "formula": "HfO2", "defect": "S on a site of O paired with an interstitial Cu", "symbol": "S_O–Cu_i", "method": "Plane-wave PAW DFT, in a supercell of 144 sites with one k-point away from Γ, Gaussian smearing of 0.01 eV and no symmetry, at 0 K and without vibrations, dispersion or spin–orbit coupling. Each charge starts from its own lowest site, structure and spin, which a search of many sites, rebonded shapes and random moves had found in r²SCAN and HSE06, without strain and with an older build. HSE06 relaxed the atoms to 0.005 eV/Å without strain, and to 0.01 at each strain of the series. DD-r²SCAN and r²SCAN each moved the atoms again, without strain. Each method has its own lattice and elastic constants, and its cutoff's middle is 510 eV in HSE06, 570 eV in DD-r²SCAN and 570 eV in r²SCAN. DD-r²SCAN is a dielectric-dependent global hybrid on r²SCAN, whose 22.0% of exact exchange is the inverse of r²SCAN's optical permittivity. Each relaxed cell was searched for lower electronic states, with an open shell's net spin held. A strained one starts from the unstrained structure and magnetic order, so another form may come lower under strain. Dipoles come from the stress less the perfect supercell's, averaged over the defect's own symmetry. Charged formation energies have Kumagai and Oba's correction, with r²SCAN's static permittivity and its slope in the strain. Their dipoles take the band edge's own slope, in place of the program's estimated offset.", "known_error": "Against measurements, and as a share of their mean size, HSE06 missed the volumes of 12 dopants in Si, Ge, GaAs and diamond by 20% on average, the pressure shifts of 16 levels in Si, Ge, GaAs and InP by 19%, and the traceless dipoles of 6 defects in Si and diamond by 26%, with every clear sign right. Most of those levels' shifts are largely the band's own. No other host was checked, and so no oxide or nitride.", "definitions": "Strain and stress are positive in tension. The conventional cell's a lies along x and its b in the plane of x and y, and tensors are listed as xx, yy, zz, yz, xz and xy. The elastic dipole is minus the formation energy's slope in the strain, with the atoms' chemical potentials fixed. The relaxation volume is that energy's slope in the pressure, where 1 Å³ is 6.24 meV/GPa. It's the crystal's change of volume at a fixed number of sites. An atom's listed neighbours are only its nearest, and may leave out bonds that are over about a tenth longer. A charged defect's values depend on where its electrons go, and have the Fermi level tied to the valence band's top unless they name the conduction band. Where a strain splits either edge, dipoles and slopes take its mean, while the series takes the highest valence state and the lowest conduction one. Under biaxial strain the crystal is a film on the named plane with a free face, and under uniaxial stress a bar along the named direction with free sides, both by linear elasticity. The values hold only for the printed form and its copies under the host's symmetry. Any form on an unlike site or along an unlike bond wasn't strained, though it can lie close in energy and have slopes of the other sign.", "notes": ["By the search it can also take the charge +4, +6, +7 and +8, at which it wasn't strained.", "All the methods share a supercell and k-point that needn't have the host's symmetry. Where an unpaired electron has nearly equal orbitals to choose from, that can pick one or turn the dipole."], "host_crystal": {"space_group": "P2_1/c", "a_b_c_Å": {"HSE06": [5.127, 5.174, 5.302], "DD-r²SCAN": [5.102, 5.164, 5.274], "r²SCAN": [5.113, 5.182, 5.295]}, "β_in_HSE06_degrees": 99.6, "volume_per_atom_Å3": {"HSE06": 11.56, "DD-r²SCAN": 11.42, "r²SCAN": 11.53}, "bulk_modulus_GPa": {"HSE06": 209, "DD-r²SCAN": 202, "r²SCAN": 195}, "elastic_constants_in_HSE06_GPa": {"C11": 358, "C12": 180, "C13": 107, "C15": 45, "C22": 421, "C23": 174, "C25": -9, "C33": 305, "C35": 2, "C44": 97, "C46": -11, "C55": 101, "C66": 141}, "band_gap_eV": {"HSE06": 5.72, "DD-r²SCAN": 6.59, "r²SCAN": 4.59}, "gap_under_pressure_meV_per_GPa": {"HSE06": 0.4, "DD-r²SCAN": 7.8, "r²SCAN": 5.4}, "dipole_to_add_per_unit_charge_for_the_conduction_band_in_HSE06_eV": [0.9, 1.7, -2.1, 0.0, -2.7, 0.0]}, "states": [{"charge": 2, "net_spin_μB": 1, "structure_in_HSE06": {"point_group_within_0.04_Å": "1", "in_words": "One S has 1 Cu at 2.25 Å, 3 Hf at 2.40 to 2.50 Å and 1 O at 2.65 Å, and lies 0.50 Å from a site of O, which in the perfect crystal has 3 neighbours at a mean 2.08 Å. One Cu lies between the sites, with 3 O at 1.91 to 1.94 Å, 1 S at 2.25 Å and 2 Hf at 2.60 to 2.61 Å. The host's other largest moves are Hf by 0.49 Å, O by 0.36 Å and Hf by 0.31 Å. The largest moments, in μB, are 0.58 on Cu, 0.11 on S and 0.10 on O.", "nearest_atoms_Å": ["S -0.30 0.93 0.55", "Cu 0.30 -0.93 -0.55", "O 0.31 -1.85 1.12", "O 0.35 -0.15 -2.31", "O 0.83 -2.59 -1.40", "Hf 1.87 1.94 0.46", "Hf -1.70 -0.96 1.11", "Hf -0.90 1.49 -1.81", "Hf 2.24 -1.21 -2.29", "O -2.51 0.23 -0.74", "O -0.76 -0.35 2.96"]}, "Bader_charges_and_volumes_in_HSE06": "S -1.01 e and 18.0 Å³; Cu +0.96 e and 9.3 Å³; the perfect host's Hf +2.77 e and 9.8 Å³; the perfect host's O -1.39 e and 12.5 Å³", "elastic_dipole_eV": {"HSE06": [16.2, 28.1, 12.1, -5.9, -1.7, 5.7], "DD-r²SCAN": [14.9, 28.8, 9.5, -6.2, -1.3, 5.7], "r²SCAN": [15.4, 27.5, 10.0, -5.7, -1.1, 5.7]}, "relaxation_volume_Å3": {"HSE06": 12.3, "DD-r²SCAN": 10.4, "r²SCAN": 11.2}, "relaxation_volume_with_the_Fermi_level_at_the_conduction_band_Å3": {"HSE06": 12.4, "DD-r²SCAN": 12.9, "r²SCAN": 12.9}, "slopes_of_the_formation_energy": {"meV_per_%_of_biaxial_strain": {"(0 0 1)": {"HSE06": -337, "DD-r²SCAN": -350, "r²SCAN": -337}}, "meV_per_%_of_strain_under_uniaxial_stress": {"[1 0 0]": {"HSE06": -46, "DD-r²SCAN": -33, "r²SCAN": -42}}}}, {"charge": 1, "net_spin_μB": 0, "structure_in_HSE06": {"point_group_within_0.1_Å": "1", "in_words": "One S has 1 Cu at 2.21 Å, 3 Hf at 2.42 to 2.56 Å and 1 Hf at 3.06 Å, and lies 0.79 Å from a site of O, which in the perfect crystal has 3 neighbours at a mean 2.08 Å. One Cu lies between the sites, with 3 O at 2.00 to 2.20 Å, 1 S at 2.21 Å and 3 Hf at 2.60 to 2.78 Å. The host's other largest moves are O by 0.39 Å, Hf by 0.35 Å, O by 0.35 Å and Hf by 0.30 Å.", "nearest_atoms_Å": ["S -0.58 0.81 0.47", "Cu 0.58 -0.81 -0.47", "O 0.18 -2.21 0.90", "O 2.48 -0.07 -0.99", "O 0.18 -0.46 -2.60", "Hf 1.67 1.65 0.24", "Hf -1.73 -1.31 0.76", "Hf -1.04 1.12 -2.02", "Hf 1.97 -1.59 -2.53", "O 0.45 3.23 0.83", "O -0.90 -0.71 2.73", "Hf -1.90 1.01 3.22"]}, "Bader_charges_and_volumes_in_HSE06": "S -1.09 e and 17.6 Å³; Cu +0.56 e and 10.3 Å³", "elastic_dipole_eV": {"HSE06": [12.6, 27.4, 6.2, -2.2, 0.5, 5.4], "DD-r²SCAN": [12.0, 28.0, 4.2, -2.3, 0.9, 5.5], "r²SCAN": [11.9, 27.5, 4.2, -1.9, 0.9, 5.1]}, "relaxation_volume_Å3": {"HSE06": 8.7, "DD-r²SCAN": 6.8, "r²SCAN": 7.1}, "relaxation_volume_with_the_Fermi_level_at_the_conduction_band_Å3": {"HSE06": 8.7, "DD-r²SCAN": 8.0, "r²SCAN": 8.0}, "slopes_of_the_formation_energy": {"meV_per_%_of_biaxial_strain": {"(0 0 1)": {"HSE06": -342, "DD-r²SCAN": -358, "r²SCAN": -351}}, "meV_per_%_of_strain_under_uniaxial_stress": {"[1 0 0]": {"HSE06": -10, "DD-r²SCAN": 1, "r²SCAN": -2}}}}, {"charge": -1, "net_spin_μB": 0, "structure_in_HSE06": {"point_group_within_0.1_Å": "1", "in_words": "One Cu lies between the sites, with 1 O at 1.96 Å, 1 S at 2.42 Å, 3 Hf at 2.63 to 2.65 Å and 2 Hf at 2.85 to 2.87 Å. One S lies between the sites, with 3 Hf at 2.39 to 2.55 Å, 1 Cu at 2.42 Å, 3 O at 2.58 to 2.63 Å, 1 Hf at 2.71 Å and 1 O at 2.82 Å. A site of O, which in the perfect crystal has 3 neighbours at a mean 2.08 Å, is empty, with 3 Hf at 2.20 to 2.31 Å from its middle. The host's other largest moves are O by 0.42 Å, O by 0.37 Å and O by 0.31 Å.", "nearest_atoms_Å": ["Cu 0.55 0.91 -0.73", "S -0.56 -0.85 0.52", "O -0.57 2.52 -0.77", "Hf 0.76 0.61 2.16", "Hf 1.36 -1.60 -0.70", "Hf -1.98 1.10 -0.03", "O -3.03 -0.44 1.18", "O -0.53 -0.66 3.10", "O -0.35 -2.95 -1.05", "Hf 1.66 0.58 -3.12", "Hf -2.08 -1.91 2.50", "O 0.57 -1.09 -2.60", "O -2.45 -0.40 -1.51", "Hf 3.33 0.99 -0.11", "Hf 1.22 3.69 -0.52"]}, "Bader_charges_and_volumes_in_HSE06": "Cu -0.13 e and 12.6 Å³; S -1.13 e and 18.1 Å³", "elastic_dipole_eV": {"HSE06": [29.9, 19.9, 24.2, 6.0, -2.6, -7.6], "DD-r²SCAN": [32.0, 20.3, 27.9, 6.5, -3.0, -7.8], "r²SCAN": [28.4, 20.0, 25.7, 4.8, -2.1, -6.0]}, "relaxation_volume_Å3": {"HSE06": 20.3, "DD-r²SCAN": 23.8, "r²SCAN": 22.1}, "relaxation_volume_with_the_Fermi_level_at_the_conduction_band_Å3": {"HSE06": 20.2, "DD-r²SCAN": 22.6, "r²SCAN": 21.3}, "slopes_of_the_formation_energy": {"meV_per_%_of_biaxial_strain": {"(0 0 1)": {"HSE06": -285, "DD-r²SCAN": -265, "r²SCAN": -246}}, "meV_per_%_of_strain_under_uniaxial_stress": {"[1 0 0]": {"HSE06": -204, "DD-r²SCAN": -234, "r²SCAN": -193}}}}], "levels": [{"transition": "(+2/+1)", "above_the_valence_band_eV": {"HSE06": 2.15, "DD-r²SCAN": 2.69, "r²SCAN": 1.46}, "growth_of_its_distance_from_the_valence_band_meV_per_GPa": {"HSE06": -23, "DD-r²SCAN": -23, "r²SCAN": -25}, "growth_of_its_distance_from_the_conduction_band_meV_per_GPa": {"HSE06": 23, "DD-r²SCAN": 30, "r²SCAN": 31}}, {"transition": "(+1/-1)", "above_the_valence_band_eV": {"HSE06": 4.73, "DD-r²SCAN": 5.35, "r²SCAN": 3.95}, "growth_of_its_distance_from_the_valence_band_meV_per_GPa": {"HSE06": 36, "DD-r²SCAN": 53, "r²SCAN": 47}, "growth_of_its_distance_from_the_conduction_band_meV_per_GPa": {"HSE06": -36, "DD-r²SCAN": -45, "r²SCAN": -41}}], "agreement_of_the_methods": "Each of the defect's volumes and slopes has 3 methods. Of the 16 that aren't close to zero, they differ on the sign of 1 (the uniaxial slope for the charge +1 on [1 0 0]), and their range is a median 15% of the largest size. They agree on the order of the charges' volumes.", "series_in_HSE06": {"hydrostatic_pressure": {"volume_change_%": [-1.5, 0.0, 1.5], "pressure_GPa": [3.05, 0.0, -3.16], "band_gap_eV": [5.732, 5.718, 5.723], "charge_+2": {"change_in_formation_energy_meV": [216, 0, -265], "the_same_at_the_conduction_band_meV": [244, 0, -256], "mean_distance_from_S_to_its_1_nearest_Cu_Å": [2.258, 2.247, 2.236], "mean_distance_from_Cu_to_its_3_nearest_O_Å": [1.92, 1.926, 1.934]}, "charge_+1": {"change_in_formation_energy_meV": [154, 0, -191], "the_same_at_the_conduction_band_meV": [168, 0, -186], "mean_distance_from_S_to_its_1_nearest_Cu_Å": [2.217, 2.214, 2.208], "mean_distance_from_Cu_to_its_3_nearest_O_Å": [2.071, 2.101, 2.143]}, "charge_-1": {"change_in_formation_energy_meV": [408, 0, -379], "mean_distance_from_Cu_to_its_1_nearest_O_Å": [1.961, 1.964, 1.968], "mean_distance_from_S_to_its_3_nearest_Hf_Å": [2.463, 2.473, 2.482]}, "(+2/+1)_above_the_valence_band_eV": [2.092, 2.154, 2.228], "(+1/-1)_above_the_valence_band_eV": [4.861, 4.641]}, "biaxial_strain_on_(0 0 1)": {"strain_%": [-2.0, -1.0, 0.0, 1.0, 2.0], "stress_GPa": [-8.91, -4.41, 0.0, 4.24, 8.28], "volume_change_per_unit_strain": 1.08, "band_gap_eV": [5.882, 5.782, 5.718, 5.67, 5.63], "rise_of_the_valence_top_beyond_its_mean_slope_meV": [-37, -8, 0, -7, -28], "charge_+2": {"change_in_formation_energy_meV": [646, 328, 0, -339, -690], "the_same_at_the_conduction_band_meV": [973, 455, 0, -435, -866], "mean_distance_from_S_to_its_1_nearest_Cu_Å": [2.221, 2.234, 2.247, 2.26, 2.273], "mean_distance_from_Cu_to_its_3_nearest_O_Å": [1.935, 1.931, 1.926, 1.922, 1.918]}, "charge_+1": {"change_in_formation_energy_meV": [664, 338, 0, -343, -688], "the_same_at_the_conduction_band_meV": [827, 402, 0, -391, -776], "mean_distance_from_S_to_its_1_nearest_Cu_Å": [2.197, 2.207, 2.214, 2.218, 2.222], "mean_distance_from_Cu_to_its_3_nearest_O_Å": [2.171, 2.125, 2.101, 2.09, 2.086]}, "charge_-1": {"change_in_formation_energy_meV": [596, 290, 0, -278, -547], "mean_distance_from_Cu_to_its_1_nearest_O_Å": [1.942, 1.949, 1.964, 1.976, 1.989], "mean_distance_from_S_to_its_3_nearest_Hf_Å": [2.46, 2.466, 2.473, 2.48, 2.489]}, "(+2/+1)_above_the_valence_band_eV": [2.172, 2.164, 2.154, 2.15, 2.155]}, "uniaxial_stress_along_[1 0 0]": {"strain_%": [-1.0, 0.0, 1.0], "stress_GPa": [-2.48, 0.0, 2.59], "volume_change_per_unit_strain": 0.49, "band_gap_eV": [5.737, 5.718, 5.7], "charge_+2": {"change_in_formation_energy_meV": [38, 0, -54], "the_same_at_the_conduction_band_meV": [75, 0, -90], "mean_distance_from_S_to_its_1_nearest_Cu_Å": [2.255, 2.247, 2.239], "mean_distance_from_Cu_to_its_3_nearest_O_Å": [1.927, 1.926, 1.925]}, "charge_+1": {"change_in_formation_energy_meV": [6, 0, -17], "the_same_at_the_conduction_band_meV": [24, 0, -35], "mean_distance_from_S_to_its_1_nearest_Cu_Å": [2.214, 2.214, 2.213], "mean_distance_from_Cu_to_its_3_nearest_O_Å": [2.088, 2.101, 2.115]}, "charge_-1": {"change_in_formation_energy_meV": [194, 0, -202], "mean_distance_from_Cu_to_its_1_nearest_O_Å": [1.965, 1.964, 1.962], "mean_distance_from_S_to_its_3_nearest_Hf_Å": [2.467, 2.473, 2.477]}, "(+2/+1)_above_the_valence_band_eV": [2.122, 2.154, 2.191]}}, "run_times": ["HSE06 relaxation and search for lower states of the perfect supercell, in the DFT code (144 atoms): 42 s on one H200.", "HSE06 relaxation and search for lower states, in the DFT code, 3 runs (145 atoms): 46 to 57 s each on one H100.", "HSE06 relaxations and searches for lower states under strain of the perfect supercell, in the DFT code, 2 runs (144 atoms): 76 to 92 s each on one H200.", "HSE06 relaxations and searches for lower states under strain of the perfect supercell, in the DFT code (144 atoms): 138 s on one H100.", "HSE06 relaxations and searches for lower states under strain, in the DFT code, 3 runs (145 atoms): 264 to 436 s each on one H100.", "DD-r²SCAN relaxation and search for lower states of the perfect supercell, in the DFT code (144 atoms): 56 s on one H200.", "DD-r²SCAN relaxation and search for lower states, in the DFT code, 3 runs (145 atoms): 53 to 112 s each on one H100.", "r²SCAN relaxation and search for lower states of the perfect supercell, in the DFT code (144 atoms): 178 s on 16 vCPUs (AMD EPYC).", "r²SCAN relaxation and search for lower states, in the DFT code, 3 runs (145 atoms): 280 to 479 s each on 16 vCPUs (AMD EPYC 9755, Intel Xeon 6975P-C)."]}